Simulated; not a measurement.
{"subject": "Diffusion of B along the (10-12)[1-210] symmetric tilt boundary of Ru (hcp)", "series": ["Solutes and the host's own atoms diffusing along the (10-12)[1-210] symmetric tilt boundary of Ru (hcp), in which the moving element changes", "Diffusion of B along grain boundaries of Ru (hcp), in which the boundary changes", "Diffusion of B along the (10-12)[1-210] symmetric tilt boundary of metals, in which the host changes"], "method": "Plane-wave PAW r²SCAN, at a cutoff of 450 eV, with no spin–orbit coupling, zero-point energy, tunnelling or entropy. The periodic cell has 128 sites and one defect, 8.3 Å from its images. Its size is fixed, as are the atoms at its second boundary, 12.7 Å away. The perfect crystal's cell has 96 sites, and meshes that are about as dense. A learned potential proposed the defect's forms and the hops between them, some of several atoms at once, within about 4.5 Å of the boundary. An optimiser of ours then relaxed on r²SCAN's forces the forms that might be lowest, and the forms and saddles of the lowest routes, aiming at 0.03 eV/Å, on 6 k-points and with a Gaussian smearing of 0.25 eV. Those runs had no spin. Hops in which atoms pass from site to site in a ring round the cell were left out. Each relaxed hop was traced from end to end, in steps that move no atom by more than about 1 Å, so a short one may have no points but its ends and its top. No frequencies were calculated. Each energy is a single point on 36 k-points, with a search for lower electronic states, extrapolated from a smearing of 0.15 eV. There the program solves a few k-points and interpolates to the rest, and the search's trials take a coarser mesh. The other methods are such single points on r²SCAN's deciding structures, on 36 k-points, scaled to their own volume of Ru: PBEsol (360 eV, lengths × 0.9954) and RPBE (360 eV, lengths × 1.0116). Lengths, charges and moments are r²SCAN's. A route is a chain of hops that carries B on without end, at least partly along the named direction, and its migration barrier is its highest point over that defect's lowest form. Each activation energy counts from the lowest state in its own cell, so where the boundary binds the mover it can have a higher one than the crystal and still carry more. An activation energy adds the cost of forming that defect from the lowest state of B in the same cell, with the host's atoms taken from or given to the perfect crystal. B was made to travel only as an interstitial.", "known_errors": "In random cases without a gap, a second search, twice as hard and on another potential, changed the easiest direction's value by 0.03 eV on average (2% of the mean value), and by over 0.1 eV in 4 of 32, and the other direction's by 0.02 eV on average (1% of the mean value), and by over 0.1 eV in 3 of 32. In tests, mostly of metals' grain boundaries, a new search in a cell of about twice the area changed the easiest direction's value by 0.15 eV on average (8% of the mean value), and by over 0.1 eV in 7 of 12, and the other direction's by 0.13 eV on average (6% of the mean value), and by over 0.1 eV in 3 of 11. One ordered boundary or interface at 0 K isn't a real one, which is more disordered and has many routes.", "lab_check": "This sort missed its lab check, of activation energies in metals. Differences between guests in one metal were off by 0.41 eV, or 148% of their measured size. Differences between metals' self-diffusion were off by 0.50 eV, or 54% of their measured size. Most guests' measurements are of the triple product, which includes segregation, and were compared with the route's top over the guest in the perfect crystal. The median of three of our higher-energy boundaries stood for a polycrystal. Each was taken in its easiest direction, though a real polycrystal needs the harder ones too.", "clean_boundary": {"method": "r²SCAN", "crystal": "hcp", "disorientation_deg": 84.59, "energy_J_m2": 0.97, "excess_volume_A": 0.09, "work_of_separation_J_m2": 5.69, "roomiest_hole_radius_A": 1.89, "roomiest_hole_radius_in_the_bulk_A": 1.89, "repeat_in_coincidence_cells": 1, "found_by": "A search of 2,447 trials on interatomic potentials, ranked by the learned PET-MAD, varied the grains' slide, the boundary's number of atoms and its repeat, at the crystal's composition. r²SCAN relaxed the lowest candidates, and this is the lowest of those that ended soundly, or the simplest that ties with it."}, "in_the_perfect_crystal": [{"defect": "B on a site", "searched": {"PET-MAD": {"starts": 5, "forms": 1}, "r²SCAN": {"forms": 1}}, "forms": [{"form": "A", "B": {"neighbours_A": {"Ru": [2.2, 2.2, 2.42, 2.43, 2.51, 2.52]}, "next_atom_beyond_those_A": 2.78, "Voronoi_volume_A3": 12.8, "from_the_nearest_Ru_site_A": 0.63, "Bader_charge_e": -0.16}, "over_the_lowest_form_eV": {"r²SCAN": 0.0}}], "lowest_form_over_the_lowest_state_of_B_here_eV": {"r²SCAN": 1.07, "PBEsol": 1.0, "RPBE": 1.1}}, {"defect": "B as an interstitial", "searched": {"PET-MAD": {"starts": 19, "forms": 2, "paths": 4}, "r²SCAN": {"forms": 1, "paths": 1}}, "forms": [{"form": "A", "B": {"neighbours_A": {"Ru": [2.01, 2.02, 2.02, 2.02, 2.02, 2.02]}, "next_atom_beyond_those_A": 3.33, "Voronoi_volume_A3": 8.2, "Bader_charge_e": -0.12}, "over_the_lowest_form_eV": {"r²SCAN": 0.0}}], "lowest_form_over_the_lowest_state_of_B_here_eV": {"r²SCAN": 0.0, "PBEsol": 0.0, "RPBE": 0.0}, "main_hops": [{"hop": 1, "between_forms": ["A", "A"], "atoms_that_move_A": [["B", 2.13]], "B_at_the_top": {"neighbours_A": {"Ru": [1.87, 1.87, 1.87]}, "next_atom_beyond_those_A": 2.62, "Voronoi_volume_A3": 9.5, "Bader_charge_e": 0.65}, "top_over_its_two_ends_eV": {"r²SCAN": [1.75, 1.75]}, "top_over_the_lowest_form_eV": {"r²SCAN": 1.75}}], "lowest_route_in_any_direction": {"hops_in_a_repeat": 2, "repeat_A": 4.26, "highest_hop": 1, "migration_barrier_eV": {"r²SCAN": 1.75, "PBEsol": 1.81, "RPBE": 1.67}}}], "at_the_boundary": [{"defect": "B on a site", "searched": {"PET-MAD": {"starts": 22, "forms": 7}, "r²SCAN": {"forms": 1}}, "forms": [{"form": "A", "B": {"height_A": 0.0, "neighbours_A": {"Ru": [2.42, 2.42, 2.43, 2.43, 2.48, 2.48, 2.48, 2.48, 2.7, 2.79, 2.79]}, "next_atom_beyond_those_A": 3.47, "Voronoi_volume_A3": 11.7, "from_the_nearest_Ru_site_A": 0.22, "Bader_charge_e": -0.24}, "over_the_lowest_form_eV": {"r²SCAN": 0.0}}], "lowest_form_over_the_lowest_state_of_B_here_eV": {"r²SCAN": 0.38, "PBEsol": 0.26, "RPBE": 0.44}}, {"defect": "B as an interstitial", "searched": {"PET-MAD": {"starts": 70, "forms": 13, "paths": 116}, "r²SCAN": {"forms": 5, "paths": 5, "further_tops_looked_at": 1}}, "forms": [{"form": "A", "B": {"height_A": 1.27, "neighbours_A": {"Ru": [2.02, 2.03, 2.07, 2.07, 2.19, 2.19]}, "next_atom_beyond_those_A": 3.19, "Voronoi_volume_A3": 9.4, "Bader_charge_e": -0.11}, "over_the_lowest_form_eV": {"r²SCAN": 0.0}}, {"form": "B", "B": {"height_A": 1.86, "neighbours_A": {"Ru": [1.99, 2.02, 2.07, 2.07, 2.2, 2.21]}, "next_atom_beyond_those_A": 3.17, "Voronoi_volume_A3": 9.3, "Bader_charge_e": -0.09}, "over_the_lowest_form_eV": {"r²SCAN": 0.56}}, {"form": "C", "B": {"height_A": 3.17, "neighbours_A": {"Ru": [2.01, 2.01, 2.02, 2.02, 2.03, 2.03]}, "next_atom_beyond_those_A": 3.31, "Voronoi_volume_A3": 8.2, "Bader_charge_e": -0.13}, "over_the_lowest_form_eV": {"r²SCAN": 0.9}}, {"form": "D", "B": {"height_A": 4.72, "neighbours_A": {"Ru": [2.01, 2.01, 2.01, 2.01, 2.02, 2.05]}, "next_atom_beyond_those_A": 3.32, "Voronoi_volume_A3": 8.3, "Bader_charge_e": -0.12}, "over_the_lowest_form_eV": {"r²SCAN": 0.96}}, {"form": "E", "B": {"height_A": 3.21, "neighbours_A": {"Ru": [2.0, 2.0, 2.01, 2.01, 2.01, 2.04]}, "next_atom_beyond_those_A": 3.31, "Voronoi_volume_A3": 8.2, "Bader_charge_e": -0.11}, "over_the_lowest_form_eV": {"r²SCAN": 1.13}}], "lowest_form_over_the_lowest_state_of_B_here_eV": {"r²SCAN": 0.0, "PBEsol": 0.0, "RPBE": 0.0}, "main_hops": [{"hop": 1, "between_forms": ["A", "A"], "atoms_that_move_A": [["B", 2.71]], "B_at_the_top": {"height_A": 1.36, "neighbours_A": {"Ru": [1.9, 1.91, 2.25, 2.25, 2.32, 2.32]}, "next_atom_beyond_those_A": 2.92, "Voronoi_volume_A3": 9.9, "Bader_charge_e": 0.1}, "top_over_its_two_ends_eV": {"r²SCAN": [0.86, 0.86]}, "top_over_the_lowest_form_eV": {"r²SCAN": 0.86}}, {"hop": 2, "between_forms": ["C", "B"], "atoms_that_move_A": [["B", 2.12]], "B_at_the_top": {"height_A": 2.57, "neighbours_A": {"Ru": [1.92, 1.95, 1.95]}, "next_atom_beyond_those_A": 2.3, "Voronoi_volume_A3": 9.9, "Bader_charge_e": 0.28}, "top_over_its_two_ends_eV": {"r²SCAN": [1.02, 1.35]}, "top_over_the_lowest_form_eV": {"r²SCAN": 1.92}}, {"hop": 3, "between_forms": ["E", "B"], "atoms_that_move_A": [["B", 2.42]], "B_at_the_top": {"height_A": 2.59, "neighbours_A": {"Ru": [1.91, 1.92, 2.07, 2.19]}, "next_atom_beyond_those_A": 2.51, "Voronoi_volume_A3": 10.0, "Bader_charge_e": 0.16}, "top_over_its_two_ends_eV": {"r²SCAN": [0.93, 1.49]}, "top_over_the_lowest_form_eV": {"r²SCAN": 2.06}}, {"hop": 4, "between_forms": ["D", "E"], "atoms_that_move_A": [["B", 2.09]], "B_at_the_top": {"height_A": 3.86, "neighbours_A": {"Ru": [1.88, 1.91, 1.91]}, "next_atom_beyond_those_A": 2.47, "Voronoi_volume_A3": 9.4, "Bader_charge_e": 0.48}, "top_over_its_two_ends_eV": {"r²SCAN": [1.34, 1.17]}, "top_over_the_lowest_form_eV": {"r²SCAN": 2.3}}, {"hop": 5, "between_forms": ["D", "C"], "atoms_that_move_A": [["B", 2.7]], "B_at_the_top": {"height_A": 3.88, "neighbours_A": {"Ru": [1.84, 1.84]}, "next_atom_beyond_those_A": 2.24, "Voronoi_volume_A3": 9.6, "Bader_charge_e": 0.37}, "top_over_its_two_ends_eV": {"r²SCAN": [1.54, 1.6]}, "top_over_the_lowest_form_eV": {"r²SCAN": 2.5}}], "lowest_route_along_[1-210]": {"hops_in_a_repeat": 1, "repeat_A": {"[1-210]": 2.7, "[10-1-1]": 0.0}, "highest_hop": 1, "migration_barrier_eV": {"r²SCAN": 0.86, "PBEsol": 0.89, "RPBE": 0.81}}, "lowest_route_along_[10-1-1]": {"hops_in_a_repeat": 4, "repeat_A": {"[1-210]": 2.7, "[10-1-1]": 6.33}, "highest_hop": 5, "migration_barrier_eV": {"r²SCAN": 2.5, "PBEsol": 2.64, "RPBE": 2.34}}}], "result": {"in the perfect crystal": {"carried_in_r²SCAN_by": "B as an interstitial", "activation_energy_eV": {"r²SCAN": 1.75, "PBEsol": 1.81, "RPBE": 1.67}}, "along [1-210]": {"carried_in_r²SCAN_by": "B as an interstitial", "activation_energy_eV": {"r²SCAN": 0.86, "PBEsol": 0.89, "RPBE": 0.81}}, "along [10-1-1]": {"carried_in_r²SCAN_by": "B as an interstitial", "activation_energy_eV": {"r²SCAN": 2.5, "PBEsol": 2.64, "RPBE": 2.34}}, "segregation_energy_eV_negative_if_bound": {"r²SCAN": -0.96, "PBEsol": -1.01, "RPBE": -0.86}, "easiest_top_over_the_lowest_state_in_the_perfect_crystal_eV": {"r²SCAN": -0.1, "PBEsol": -0.12, "RPBE": -0.06}, "easiest_direction_less_the_perfect_crystal_eV": {"r²SCAN": -0.89, "PBEsol": -0.92, "RPBE": -0.86}, "agreement": "The methods agree on the sign. In r²SCAN, PBEsol and RPBE the activation energy is lower along the boundary. They span 0.06 eV, or 7% of the largest.", "with_the_segregation_energy_counted": {"about": "That difference plus the segregation energy is the change in the activation energy of the flux of B, while it's dilute and in equilibrium with the perfect crystal. A strongly bound one soon fills its sites, and then gains less.", "easiest_direction_less_the_perfect_crystal_eV": {"r²SCAN": -1.85, "PBEsol": -1.93, "RPBE": -1.72}, "agreement": "The methods agree on the sign. In r²SCAN, PBEsol and RPBE that flux has a lower activation energy along the boundary. They span 0.21 eV, or 11% of the largest."}, "log10_rates": {"about": "The common logarithm of (kT/h) exp(−E/kT), per second, with that activation energy as E. The prefactor is assumed, and entropies and correlation are left out, so it may be off by a few powers of ten.", "at_100_C": {"easiest direction": {"r²SCAN": 1.3, "PBEsol": 0.9, "RPBE": 2.0, "spread": 1.1}, "perfect crystal": {"r²SCAN": -10.7, "PBEsol": -11.6, "RPBE": -9.7, "spread": 1.9}}, "at_400_C": {"easiest direction": {"r²SCAN": 6.7, "PBEsol": 6.5, "RPBE": 7.1, "spread": 0.6}, "perfect crystal": {"r²SCAN": 0.0, "PBEsol": -0.4, "RPBE": 0.6, "spread": 1.0}}}}, "structures": {"of": "B as an interstitial, at the boundary, relaxed in r²SCAN", "cell_A": [[5.4082, 6.3328, 0.0], [-5.4082, 6.3328, 0.0], [0.0, 0.0, 25.3881]], "boundary_at_z_A": 12.69, "symbols": "Ru Ru Ru Ru Ru Ru Ru Ru Ru Ru Ru Ru Ru Ru Ru Ru Ru Ru Ru Ru Ru Ru Ru Ru Ru Ru Ru Ru Ru Ru Ru Ru Ru Ru Ru Ru Ru Ru Ru Ru Ru Ru Ru Ru Ru Ru Ru Ru Ru Ru Ru Ru Ru Ru Ru Ru Ru Ru Ru Ru Ru Ru Ru Ru Ru Ru Ru Ru Ru Ru Ru Ru Ru Ru Ru Ru Ru Ru Ru Ru Ru Ru Ru Ru Ru Ru Ru Ru Ru Ru Ru Ru Ru Ru Ru Ru Ru Ru Ru Ru Ru Ru Ru Ru Ru Ru Ru Ru Ru Ru Ru Ru Ru Ru Ru Ru Ru Ru Ru Ru Ru Ru Ru Ru Ru Ru Ru Ru B", "lowest_form_A": [[-2.7, 10.18, 0.0], [-2.7, 7.59, 0.0], [-1.35, 12.03, 1.31], [-1.35, 9.3, 1.95], [-1.35, 9.3, 23.44], [-1.35, 12.03, 24.08], [0.0, 3.85, 0.0], [0.0, 1.26, 0.0], [1.35, 5.7, 1.31], [1.35, 2.97, 1.95], [1.35, 2.97, 23.44], [1.35, 5.7, 24.08], [0.0, 10.18, 0.0], [0.0, 7.59, 0.0], [1.35, 12.03, 1.31], [1.35, 9.3, 1.95], [1.35, 9.3, 23.44], [1.35, 12.03, 24.08], [2.7, 10.18, 0.0], [2.7, 7.59, 0.0], [4.06, 12.03, 1.31], [4.06, 9.3, 1.95], [4.06, 9.3, 23.44], [4.06, 12.03, 24.08], [-2.7, 7.31, 2.91], [-2.7, 11.06, 3.44], [-1.35, 9.07, 4.52], [-1.35, 6.48, 5.01], [-2.7, 10.8, 6.06], [-2.71, 8.2, 6.6], [-1.35, 12.52, 7.66], [-1.35, 9.94, 8.14], [-2.7, 7.94, 9.21], [-2.7, 11.7, 9.76], [-1.35, 9.7, 10.72], [-1.35, 7.03, 11.32], [-2.7, 8.84, 12.68], [-2.71, 11.42, 12.69], [-1.35, 7.1, 14.04], [-1.35, 9.73, 14.65], [-2.72, 11.68, 15.62], [-2.72, 7.93, 16.15], [-1.35, 9.92, 17.23], [-1.35, 12.51, 17.73], [-2.7, 8.18, 18.78], [-2.7, 10.78, 19.32], [-1.35, 6.47, 20.38], [-1.35, 9.06, 20.87], [-2.7, 11.05, 21.95], [-2.7, 7.3, 22.48], [0.0, 0.97, 2.91], [0.0, 4.73, 3.44], [1.35, 2.74, 4.52], [1.35, 0.15, 5.01], [0.0, 4.47, 6.06], [-0.0, 1.87, 6.6], [1.36, 6.19, 7.65], [1.35, 3.6, 8.14], [0.0, 1.61, 9.22], [-0.0, 5.36, 9.75], [1.34, 3.37, 10.71], [1.34, 0.68, 11.35], [0.0, 2.47, 12.68], [0.08, 5.07, 12.46], [1.35, 0.63, 13.99], [1.37, 3.34, 14.65], [0.01, 5.34, 15.66], [0.01, 1.57, 16.17], [1.35, 3.59, 17.24], [1.35, 6.18, 17.75], [0.0, 1.85, 18.79], [0.0, 4.46, 19.33], [1.35, 0.14, 20.38], [1.36, 2.73, 20.86], [0.0, 4.72, 21.95], [0.0, 0.97, 22.47], [0.0, 7.31, 2.91], [0.0, 11.06, 3.44], [1.35, 9.07, 4.52], [1.35, 6.48, 5.01], [0.0, 10.8, 6.06], [0.0, 8.2, 6.6], [1.35, 12.52, 7.65], [1.36, 9.94, 8.15], [0.0, 7.94, 9.21], [0.0, 11.7, 9.76], [1.36, 9.7, 10.71], [1.37, 7.01, 11.35], [0.0, 8.84, 12.68], [0.01, 11.41, 12.69], [1.36, 6.96, 13.99], [1.34, 9.67, 14.65], [0.02, 11.68, 15.62], [0.01, 7.93, 16.15], [1.35, 9.93, 17.24], [1.35, 12.52, 17.75], [-0.0, 8.18, 18.78], [0.0, 10.78, 19.32], [1.35, 6.47, 20.38], [1.35, 9.06, 20.86], [0.0, 11.05, 21.95], [-0.0, 7.3, 22.48], [2.7, 7.31, 2.91], [2.7, 11.06, 3.44], [4.06, 9.07, 4.52], [4.06, 6.48, 5.01], [2.71, 10.8, 6.06], [2.71, 8.2, 6.6], [4.06, 12.53, 7.64], [4.06, 9.94, 8.14], [2.71, 7.94, 9.22], [2.71, 11.69, 9.75], [4.06, 9.69, 10.72], [4.06, 6.97, 11.38], [2.7, 8.8, 12.68], [2.63, 11.4, 12.46], [4.06, 6.94, 14.01], [4.06, 9.52, 14.72], [2.69, 11.67, 15.66], [2.69, 7.9, 16.17], [4.06, 9.91, 17.27], [4.06, 12.51, 17.74], [2.7, 8.18, 18.79], [2.7, 10.79, 19.33], [4.06, 6.47, 20.38], [4.06, 9.06, 20.87], [2.7, 11.05, 21.95], [2.7, 7.3, 22.47], [-1.35, 5.07, 13.96]], "top_of_the_easiest_route_A": [[-2.7, 10.18, 0.0], [-2.7, 7.59, 0.0], [-1.35, 12.03, 1.31], [-1.35, 9.3, 1.95], [-1.35, 9.3, 23.44], [-1.35, 12.03, 24.08], [0.0, 3.85, 0.0], [0.0, 1.26, 0.0], [1.35, 5.7, 1.31], [1.35, 2.97, 1.95], [1.35, 2.97, 23.44], [1.35, 5.7, 24.08], [0.0, 10.18, 0.0], [0.0, 7.59, 0.0], [1.35, 12.03, 1.31], [1.35, 9.3, 1.95], [1.35, 9.3, 23.44], [1.35, 12.03, 24.08], [2.7, 10.18, 0.0], [2.7, 7.59, 0.0], [4.06, 12.03, 1.31], [4.06, 9.3, 1.95], [4.06, 9.3, 23.44], [4.06, 12.03, 24.08], [-2.71, 7.3, 2.91], [-2.7, 11.06, 3.43], [-1.35, 9.07, 4.51], [-1.35, 6.47, 5.0], [-2.7, 10.79, 6.05], [-2.7, 8.19, 6.58], [-1.35, 12.51, 7.64], [-1.35, 9.92, 8.14], [-2.7, 7.91, 9.2], [-2.7, 11.67, 9.74], [-1.35, 9.68, 10.72], [-1.38, 7.02, 11.29], [-2.7, 8.79, 12.69], [-2.7, 11.38, 12.65], [-1.34, 6.93, 14.01], [-1.35, 9.68, 14.65], [-2.69, 11.68, 15.65], [-2.7, 7.92, 16.14], [-1.35, 9.93, 17.24], [-1.34, 12.52, 17.74], [-2.71, 8.21, 18.8], [-2.7, 10.8, 19.34], [-1.35, 6.48, 20.4], [-1.35, 9.07, 20.88], [-2.7, 11.06, 21.96], [-2.71, 7.31, 22.48], [0.0, 0.97, 2.91], [0.0, 4.72, 3.43], [1.35, 2.73, 4.52], [1.35, 0.14, 5.0], [0.0, 4.46, 6.04], [0.0, 1.86, 6.59], [1.37, 6.18, 7.61], [1.36, 3.58, 8.12], [0.0, 1.59, 9.22], [0.0, 5.36, 9.6], [1.35, 3.33, 10.7], [1.35, 0.62, 11.37], [0.0, 2.46, 12.68], [0.0, 5.04, 12.16], [1.36, 0.6, 13.99], [1.37, 3.35, 14.66], [0.0, 5.36, 15.94], [0.0, 1.6, 16.14], [1.37, 3.58, 17.26], [1.42, 6.21, 17.82], [0.0, 1.86, 18.78], [0.0, 4.47, 19.34], [1.35, 0.15, 20.38], [1.35, 2.74, 20.87], [0.0, 4.73, 21.96], [0.0, 0.98, 22.48], [0.0, 7.31, 2.9], [0.0, 11.06, 3.43], [1.35, 9.06, 4.51], [1.35, 6.47, 5.0], [0.0, 10.79, 6.05], [0.0, 8.19, 6.59], [1.35, 12.51, 7.64], [1.36, 9.92, 8.14], [0.0, 7.93, 9.2], [0.0, 11.68, 9.75], [1.36, 9.68, 10.72], [1.38, 7.02, 11.29], [0.0, 8.79, 12.7], [0.0, 11.39, 12.68], [1.35, 6.93, 14.01], [1.36, 9.68, 14.65], [0.0, 11.67, 15.62], [0.0, 7.94, 16.16], [1.36, 9.93, 17.24], [1.35, 12.52, 17.74], [0.0, 8.2, 18.8], [0.0, 10.8, 19.33], [1.35, 6.48, 20.4], [1.35, 9.07, 20.87], [0.0, 11.06, 21.95], [0.0, 7.31, 22.49], [2.71, 7.3, 2.91], [2.7, 11.06, 3.43], [4.06, 9.06, 4.52], [4.06, 6.47, 5.0], [2.7, 10.79, 6.05], [2.71, 8.19, 6.58], [4.04, 12.52, 7.61], [4.05, 9.92, 8.13], [2.71, 7.92, 9.2], [2.7, 11.67, 9.74], [4.06, 9.66, 10.7], [4.06, 6.95, 11.37], [2.7, 8.79, 12.69], [2.71, 11.38, 12.65], [4.05, 6.93, 13.99], [4.04, 9.69, 14.66], [2.69, 11.68, 15.65], [2.7, 7.92, 16.14], [4.04, 9.91, 17.26], [4.0, 12.54, 17.82], [2.71, 8.21, 18.8], [2.7, 10.8, 19.34], [4.06, 6.48, 20.38], [4.06, 9.07, 20.87], [2.7, 11.06, 21.96], [2.71, 7.31, 22.48], [0.0, 5.04, 14.06]]}, "run_times": ["search for forms and paths on the learned potential PET-MAD, 11 runs (96 to 129 atoms): 2 to 475 s each on 8 vCPUs (AMD EPYC, Intel Xeon).", "search for forms and paths on the learned potential PET-MAD (129 atoms): 1,149 s on 16 vCPUs (AMD EPYC).", "r²SCAN relaxations of forms, paths and saddles in the DFT code, 15 runs (96 to 129 atoms): 165 to 5,190 s each on 8 vCPUs (AMD EPYC, AMD EPYC 9755, Intel Xeon, Intel Xeon 6975P-C, Intel Xeon Platinum 8259CL).", "r²SCAN single point, with a search for lower electronic states, in the DFT code, 11 runs (128 to 129 atoms): 41 to 65 s each on one H100.", "PBEsol stresses of the perfect crystal, for its lattice, in the DFT code (2 atoms): 13 s on 16 vCPUs (AMD EPYC).", "PBEsol single point, with a search for lower electronic states, in the DFT code, 4 runs (128 to 129 atoms): 20 to 30 s each on one H100.", "RPBE stresses of the perfect crystal, for its lattice, in the DFT code (2 atoms): 13 s on 16 vCPUs (AMD EPYC).", "RPBE single point, with a search for lower electronic states, in the DFT code, 4 runs (128 to 129 atoms): 23 to 37 s each on one H100.", "r²SCAN single point, with a search for lower electronic states, in the DFT code (128 atoms): 682 s on 16 vCPUs (AMD EPYC).", "PBEsol single point, with a search for lower electronic states, in the DFT code (128 atoms): 284 s on 16 vCPUs (AMD EPYC).", "RPBE single point, with a search for lower electronic states, in the DFT code (128 atoms): 331 s on 16 vCPUs (AMD EPYC).", "r²SCAN single point, with a search for lower electronic states, in the DFT code, 4 runs (96 to 97 atoms): 660 to 737 s each on 8 vCPUs (AMD EPYC).", "PBEsol single point, with a search for lower electronic states, in the DFT code, 4 runs (96 to 97 atoms): 238 to 326 s each on 8 vCPUs (AMD EPYC).", "RPBE single point, with a search for lower electronic states, in the DFT code, 4 runs (96 to 97 atoms): 251 to 402 s each on 8 vCPUs (AMD EPYC)."]}